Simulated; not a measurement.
{"property": "binding of a point defect to a dislocation", "host": "Mo", "host_structure": "bcc", "dislocation": "1/2⟨111⟩ 71° mixed dislocation", "burgers_vector": "1/2⟨111⟩, 2.71 Å long", "line": "⟨111⟩", "glide_plane": "{110}", "defect": "Sb in place of Mo", "series": ["Substitutes for Mo, and its vacancy, at the 1/2⟨111⟩ 71° mixed dislocation in Mo, by defect", "Sb in place of Mo at the dislocations of Mo, by dislocation", "Substitutional Sb at the 1/2⟨111⟩ 71° mixed dislocation in bcc elements, by host"], "definition": "The defect's energy in the perfect crystal less that at its best place found at the core, each over the same cell without it, so that a positive value means attraction. The defect is defined by the atoms added and removed, and may take any shape.", "cell": "A periodic cell of 609 atoms, 8.1 Å long along the line, has two straight dislocations of opposite sign. Each lies 22 Å from the nearest other, and the cell was strained to cancel its mean normal stresses across the line, which leaves shear stresses of up to 0.6 GPa. One dislocation takes the defect.", "method": "Plane-wave PAW DFT in our DFT code, at 0 K, with no vibrations or spin–orbit coupling. Every run has a cutoff of 330 eV (the middle of its fade, and below the program's default for many elements) and Gaussian smearing of 0.25 eV. PBEsol relaxed the structures, at its own lattice. The values in r²SCAN and RPBE are single points on those, scaled to each one's own volume. Each supercell's energy follows our DFT code's search for lower electronic states, magnetic ones included. The reference is a perfect supercell of 216 atoms with the same length along the line. Forces are under 0.02 eV/Å, with the atoms over 11 Å across the line from the defect held, on a 1×1×2 k-mesh that is shifted by a quarter step. Half-shifted meshes of 2×2×8 and 3×3×8 in the two cells, run from the same moments with no new search, change PBEsol's binding by +0.10 eV, which is added to each method's value. They also decide between places within 0.08 eV.", "search": "At the core the learned potential PET-MAD made 33 relaxations, from unlike sites and from random leaps. DFT relaxed 4 structures: the lowest of those and some sites picked for their strain or bonding. The perfect crystal was searched likewise, with 1 in DFT.", "known_errors": "This kind of calculation narrowly missed its check against measurements. r²SCAN gave 9 of 13 bindings within a factor of 1.5 (median error 18%), while H in Al, N in Fe, O in Ta and Ag in Al were 36 to 70% too weak. Differences between like cases had 13 of 16 signs right, but a median error of 53%, where 50% was allowed. That covers only the hosts Al, Fe, Ni, Cu, Ag, Ta and W. In a test with embedded-atom potentials, this cell bound a vacancy 9% more strongly in W and 9% more strongly in Fe than a cell over twice as wide. In 5 DFT repeats, a line at least half as long again changed the binding by 0.015 eV (3%) on average. In 11 random cases, a search twice as wide and from another seed changed none by over 0.03 eV (3%). On nine bindings in Al, Cu, Mo and W, eight of them in smaller cells, r²SCAN in VASP differed by 0.012 eV (2%) on average, and by at most 0.035 eV (9%). On 27 in Al, Nb and Ta it differed by 0.029 eV (4%) on average, and most for Fe, whose moments differed too: by 0.12 eV (14%) in Ta, and by 0.23 eV in Nb, where our DFT code found no binding. In 58 tests of r²SCAN, PBEsol and RPBE on small cells, these settings gave forces within 0.5% of those at 600 eV with the default cores.", "binding_energy_eV": {"PBEsol": 1.0, "r²SCAN": 1.0, "RPBE": 1.0}, "agreement": "All find attraction. They span 0.00 eV, or 0% of their mean size.", "by_place": {"about": "PBEsol's binding at each unlike place that it relaxed, on the relaxations' mesh, plus the finer meshes' change of the best place's binding. So the other rows can be 0.1 eV off.", "columns": ["x from the core's middle (Å)", "y", "the clean site's volume (% over the crystal's)", "nearest atoms", "binding (eV)"], "rows": [[-1.3, 1.9, 12.4, "12 Mo at 2.74–3.40 Å", 1.0], [1.2, -0.4, -3.1, "12 Mo at 2.57–3.21 Å", 0.29], [-18.5, 0.2, 0.0, "14 Mo at 2.77–3.14 Å", 0.1, "between the dislocations"], [0.0, -2.8, -4.9, "14 Mo at 2.65–3.09 Å", -0.19]]}, "structures_in_PBEsol": {"about": "Of the main states. Atoms are given in Å from the guest, with z along the line, and at the core y normal to {110}. The crystal's nearest neighbours are 2.71 Å apart. A Löwdin charge depends on its basis, and suits only a comparison of the two places.", "clean_core": {"atoms_unlike_the_crystal's_by_common_neighbour_analysis_in_2.71_ang_of_line": {"other": 4}}, "at_the_core": {"ang_from_the_core's_middle": 2.3, "side": "away from the extra half-plane (stretched)", "clean_site's_Voronoi_volume_percent_over_the_crystal's": 12.4, "nearest_atoms": "12 Mo at 2.74–3.40 Å", "ang_off_its_site": 0.2, "host_atoms_that_moved_over_0.3_bonds": 0, "Lowdin_charge_e": -0.02, "moment_added_to_the_cell_muB": 0.0, "atoms": ["Sb 0.00 0.00 0.00", "Mo 1.48 2.14 -0.85", "Mo 0.16 -2.42 -1.28", "Mo -0.16 0.02 2.76", "Mo -1.42 2.20 0.91", "Mo 0.18 -2.39 1.43", "Mo -0.15 -0.02 -2.79", "Mo -1.38 2.14 -1.83", "Mo 1.42 2.08 1.91", "Mo -2.98 0.07 -1.06", "Mo -2.19 -2.27 0.61", "Mo 3.06 0.00 1.15", "Mo -2.97 0.08 1.67", "Mo 3.05 0.00 -1.57", "Mo 2.50 -2.39 -0.44", "Mo -2.18 -2.26 -2.11"]}, "in_the_perfect_crystal": {"nearest_atoms": "14 Mo at 2.76–3.13 Å", "ang_off_its_site": 0.0, "host_atoms_that_moved_over_0.3_bonds": 0, "Lowdin_charge_e": 0.04, "moment_added_to_the_cell_muB": 0.0, "atoms": ["Sb 0.00 0.00 0.00", "Mo 0.00 0.00 -2.76", "Mo 0.00 0.00 2.77", "Mo -2.62 0.00 -0.93", "Mo 2.62 0.00 0.93", "Mo -1.31 -2.27 0.93", "Mo 1.31 2.27 -0.93", "Mo 1.31 -2.27 -0.93", "Mo -1.31 2.27 0.93", "Mo -1.28 -2.21 -1.81", "Mo -1.28 2.21 -1.81", "Mo 1.28 -2.21 1.81", "Mo 1.28 2.21 1.81", "Mo 2.56 0.00 -1.81", "Mo -2.56 0.00 1.81"]}}, "run_times": ["PBEsol relaxation of the host alone in the dipole's cell, with a search for lower electronic states, in our DFT code (609 atoms): 175 s on one H200.", "a search of a defect's sites and shapes, with the learned potential PET-MAD, 2 runs (216 to 609 atoms): 49 to 90 s each on 16 vCPUs (Intel Xeon).", "PBEsol relaxation of the defect in the dipole's cell, with a search for lower electronic states, in our DFT code, 4 runs (609 atoms): 161 to 175 s each on one H200.", "PBEsol single point of the host alone in the dipole's cell, on a finer mesh, in our DFT code (609 atoms): 94 s on one H100.", "PBEsol single point of the defect in the dipole's cell, on a finer mesh, in our DFT code (609 atoms): 80 s on one H200.", "r²SCAN single point of the defect in the dipole's cell, with a search for lower electronic states, in our DFT code (609 atoms): 256 s on one H200.", "r²SCAN single point of the host alone in the dipole's cell, with a search for lower electronic states, in our DFT code (609 atoms): 256 s on one H100.", "RPBE single point of the defect in the dipole's cell, with a search for lower electronic states, in our DFT code (609 atoms): 144 s on one H200.", "RPBE single point of the host alone in the dipole's cell, with a search for lower electronic states, in our DFT code (609 atoms): 140 s on one H200.", "PBEsol relaxation of the host alone in the perfect supercell, with a search for lower electronic states, in our DFT code (216 atoms): 694 s on 16 vCPUs (AMD EPYC).", "PBEsol relaxation of the defect in the perfect supercell, with a search for lower electronic states, in our DFT code (216 atoms): 694 s on 16 vCPUs (AMD EPYC).", "PBEsol single point of the host alone in the perfect supercell, on a finer mesh, in our DFT code (216 atoms): 24 s on one H100.", "PBEsol single point of the defect in the perfect supercell, on a finer mesh, in our DFT code (216 atoms): 27 s on one H200.", "r²SCAN single point of the defect in the perfect supercell, with a search for lower electronic states, in our DFT code (216 atoms): 1,301 s on 16 vCPUs (AMD EPYC).", "r²SCAN single point of the host alone in the perfect supercell, with a search for lower electronic states, in our DFT code (216 atoms): 1,395 s on 16 vCPUs (AMD EPYC).", "RPBE single point of the defect in the perfect supercell, with a search for lower electronic states, in our DFT code (216 atoms): 837 s on 16 vCPUs (AMD EPYC).", "RPBE single point of the host alone in the perfect supercell, with a search for lower electronic states, in our DFT code (216 atoms): 748 s on 16 vCPUs (AMD EPYC)."]}